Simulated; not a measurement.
{"formula": "Fr2AlTe3O12", "space_group": "R-3m", "property": "plasma frequency and Fermi velocity", "method": {"name": "r²SCAN", "program": "The DFT code and BoltzTraP2 26.3.1", "known_error": "In our tests on 28 metals, its plasma frequencies missed the measured ones by 13% in the median and were mostly too high, most of all in the magnets Fe and FeSn, at 1.7 and 2.6 times the measured."}, "notes": ["BoltzTraP2 interpolated the bands from 231 irreducible k-points. The sums over the Fermi surface are at 300 K, without spin–orbit coupling. The plasma frequency is Drude's, unscreened. All electrons are taken to have one mean free path λ, which isn't calculated. Correlations that make electrons heavier are left out.", "These are the figures of the magnetic order that is given, and can change much with that order.", "The remaining notes are on the crystal's structure and ground state.", "Nearly all the compounds of Fr from which the hull is built are copies of like elements' compounds, so a missing competing phase is likelier than usual.", "Without a U, r²SCAN can turn an insulating oxide or halide with moments into a metal.", "r²SCAN can give a metal moments that are too large, or that the real one lacks, and can choose the wrong order."], "structure": {"cell": {"a": 7.24, "c": 17.149}, "sites": [["Fr", "6c", 0, 0, 0.3714], ["Al", "3a", 0, 0, 0], ["Te", "9d", 0.5, 0, 0.5], ["O", "18h", 0.1262, 0.8738, 0.9384], ["O", "18h", 0.1298, 0.8702, 0.1929]], "relaxed_in": "r²SCAN", "starting_structure": "a guess, made by putting other elements into another crystal's structure, with its cell estimated from like compounds, by learned potentials and a fit to DFT's volumes"}, "values": {"plasma_frequency_eV": 0.82, "rms_fermi_velocity_1e5_m_per_s": 1.05, "resistivity_times_mean_free_path_1e-16_ohm_m2": 81.4, "lowest_plasma_frequency_eV": 0.64, "highest_plasma_frequency_eV": 1.09, "resistivity_times_mean_free_path_along_best_axis_1e-16_ohm_m2": 47.9, "resistivity_times_mean_free_path_along_worst_axis_1e-16_ohm_m2": 125, "spin_polarisation_of_current_percent": -100}, "ground_state": {"method": "r²SCAN", "program": "dft", "energy_above_hull_meV_per_atom": 16, "magnetic_order": "ferromagnetic"}, "notes_on_the_results": {"notes": ["The plasma frequency is 0.64 eV in the ab plane and 1.09 along c, with a root mean square of 0.82.", "The resistivity times λ is 125 × 10⁻¹⁶ Ω m² in the ab plane and 47.9 along c, with a harmonic mean of 81.4.", "The mean plasma frequency is 0.01 eV for the majority spin and 0.82 eV for the minority spin, which add in squares. In these sums the two spins have 0.00 and 0.34 states per eV and atom. With one relaxation time, the current's spin polarisation is 100%, in favour of the minority spin.", "The remaining notes are on the crystal's structure and ground state.", "The ground state's Fermi level lies about 0.2 eV below a gap of about 1.7 eV, with 1 hole between them for every 18 atoms."]}, "run_times": {"this_property": ["r²SCAN single point with band energies, 5 runs (18 atoms, 7×7×7 k-mesh, spin-polarised): from 41 s (bands at 44 k-points) to 94 s (bands at 231 k-points) on 16 vCPUs, summing to 5.3 min.", "BoltzTraP2, band interpolation and Boltzmann transport, 3 runs (18 atoms): from 4 s (9 bands, 44 irreducible k-points) to 4 s (9 bands, 231 irreducible k-points) on 4 vCPUs (Intel Xeon), summing to 12 s.", "Together these used 85 vCPU-minutes."]}}